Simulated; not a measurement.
{"reaction": "RuH2(PF3)4 + Cl → RuH(PF3)4 + HCl", "what": "Abstraction in the gas: Cl takes H from Ru.", "about": "One reaction of two uncharged molecules in the gas. The first is a precursor for atomic layer or chemical vapour deposition, a fragment of one or the product of its earlier exchanges, and the other a co-reactant, etchant, by-product or radical that it may meet. Such reactions run where doses overlap, and are only analogues of those on a surface. The reaction was listed by rule, so the same pair may react faster in another way, and its molecules may never have been made. Each is taken as a monomer, though some, such as BH3 and many of Al's, dimerise. Formulas show which atoms are joined, and no multiple bonds.", "method": {"program": "PySCF 2.15.1, in Gaussian basis sets with density fitting. Elements beyond Kr have scalar-relativistic core potentials, and lighter ones no relativity.", "search": "The learned potential OrbMol-v2 searched each molecule's shapes, conformers and spins. It sought the path from random guesses with the bonds half made, and by drawing the free molecules together, and followed each saddle down on both sides. Isomers of one complex are taken to interconvert freely.", "structures": "The lowest few forms of each molecule and the lowest path's saddles were relaxed in ωB97X-D3(BJ), in def2-TZVP with def2-SVP on C and H. So were that path's intermediates, and the reactants' complex and the deepest one where the potential binds them by over 34 kJ/mol, in one whole spin. That functional also gave the harmonic vibrations (by finite differences), the dipoles, the Mayer bond orders and the Hirshfeld charges, whose free atoms are spherical, spin-restricted Hartree–Fock ones.", "energies": "Single points on those structures in def2-TZVPD, with no counterpoise correction. ωB97M-V is the main method, and each molecule has the spin that is lowest in it. Open shells are unrestricted, and so is a singlet saddle, pair's complex or molecule with a partly filled d shell, where ωB97X-D3(BJ) finds that lower. Those states were tested for stability only in that functional, from which the others start. The d⁰ molecules of Cr, Ru and Os were tested too, unless a doubt says otherwise, but are taken as open shells only where all four functionals prefer that by 8 kJ/mol or more, since exact exchange favours it. Other singlet molecules are restricted and untested. r²SCAN has no exact exchange, and usually puts barriers too low. Spin–orbit coupling is left out, but for the levels of free O, OH and halogen atoms, which are from separate first-order PBE0 runs in our DFT code.", "thermal_terms": "Ideal gases at 1 bar, of rigid rotors with unscaled harmonic vibrations, each in one conformer. The entropy of modes under about 100 cm⁻¹ is damped by Grimme's formula. All the methods share these terms.", "rates": "Transition-state theory from the free reactants over each saddle, with Eckart's tunnelling. That is in series with their meeting, as hard spheres 5 Å across, and with the products' parting, by detailed balance with such a meeting (or for a single product, with its falling apart at kT/h). They're forward rates, in the limit of high pressure, with any complex in a steady state. An error of 10 kJ/mol changes one eightfold at 300 °C. The shared entropies' error can be tenfold too, and isn't in the spread."}, "known_errors": ["Against measurements on small molecules, ωB97M-V missed three of our five marks. Its reaction enthalpies are off by 7 kJ/mol on average (8%) in 27 cases with no transition metal, which passed, and by 20 (24%) in 14 with one, which missed. Its 16 rates of abstraction are off threefold on average, which passed. Its 12 other rates are off twentyfold, and their changes between like cases by 106%, which missed. The worst are its only two of transition metals: Ti(NMe2)4 with NH3 is ten million times too slow, for no known reason, and Fe(CO)4 with H2, which changes spin, 20,000 times too fast. Its 20 activation energies are off by 7 kJ/mol (42%), which missed. In that order CCSD(T), which lacks that Ti case, is off by 6%, 16%, elevenfold, eightfold and 21%. Four more cases have no calculated rate. Nearly all the rates are of silanes and germanes, and none is of Mo, W, Ru, Rh or Ir, nor of an exchange between centres, a silylation, an addition to an oxo or a transfer of O.", "In 47 random cases with a rate, most of them small, a separate search from other random starts gave one over ten times higher in 1 (2%), by 300,000 times, and over ten times lower in 2.", "DFT refines only the potential's lowest saddle for a stage, unless that fails. "], "molecules": {"RuH2(PF3)4": {"spin": "singlet", "reacting_bonds": ["Ru–H 1.63 Å, order 0.80"], "charges_e": ["Ru -0.03"], "dipole_D": 0.09, "symmetry_number": 2}, "Cl": {"spin": "doublet", "dipole_D": 0.0, "symmetry_number": 1}, "RuH(PF3)4": {"spin": "doublet", "charges_e": ["Ru -0.03"], "dipole_D": 0.43, "symmetry_number": 1}, "HCl": {"spin": "singlet", "reacting_bonds": ["Cl–H 1.28 Å, order 0.99"], "charges_e": ["Cl -0.13"], "dipole_D": 1.26, "symmetry_number": 1}}, "reaction_enthalpy_at_298_K_kJ_mol": {"ωB97M-V": -106.0, "PW6B95-D3(BJ)": -117.6, "PBE0-D3(BJ)": -116.4, "r²SCAN-D4": -115.1, "range": "11.6 kJ/mol, 10% of their mean size", "signs": "agree"}, "of_which_zero_point_kJ_mol": -4.5, "reaction_entropy_at_298_K_J_mol_K": 26.2, "ωB97M-V_reaction_free_energy_at_1_bar_kJ_mol": {"100 °C": -115.7, "200 °C": -118.3, "300 °C": -120.7, "400 °C": -123.1}, "paths": [{"whole_spin": "doublet", "tries": 80, "path": "The lowest found. A lower one may exist.", "stages": [{"no_barrier": "On the potential the free reactants can fall together into the products' complex with no barrier. ωB97X-D3(BJ) single points at 18 places on that approach, from +1 to -134 kJ/mol over those molecules in their lowest spins, show none over 4 kJ/mol, though one between two of them wouldn't show, and that functional and basis tend to bind more than ωB97M-V does."}], "lowest_complexes_found": [{"what": "the reactants' complex", "enthalpy_over_the_free_reactants_at_298_K_kJ_mol": {"ωB97M-V": -47.7, "PW6B95-D3(BJ)": -60.5, "PBE0-D3(BJ)": -55.8, "r²SCAN-D4": -68.9, "range": "21.2 kJ/mol, 36% of their mean size", "signs": "agree"}, "entropy_at_298_K_J_mol_K": -119.7, "parting": ["Ru–H 1.61 Å, order 0.78"], "forming": ["Cl–H 2.60 Å, order 0.03"], "other_bonds_between_the_two": ["Ru–Cl 2.84 Å, order 0.45", "P–Cl 2.68 Å, order 0.28"], "charge_on_the_first_reactants_atoms_e": 0.27, "spin_on_them": 0.63}]}], "rates": {"no_saddle": "The methods enter only by the reaction's free energy, so their agreement says nothing of the rate's error.", "°C": [100, 200, 300, 400], "log10_rate_constant_cm3_per_molecule_and_s": {"hard spheres": [-9.4, -9.4, -9.3, -9.3]}, "ωB97M-V_log10_chance_per_collision": [0.0, 0.0, 0.0, 0.0], "ωB97M-V_limited_at_300_°C_by": "the reactants' meeting, so this is only a ceiling, and the need to line up can make the real rate far lower"}, "run_times": ["search over shapes, conformers and spins, with the learned potential OrbMol-v2, 3 runs (2 to 19 atoms): 10 to 60 s each on 4 vCPUs (AMD EPYC, Intel Xeon).", "ωB97X-D3(BJ) relaxations and vibrations, and single points in four functionals, in PySCF, 2 runs (18 to 19 atoms): 6,069 to 13,143 s each on 32 vCPUs (AMD EPYC).", "ωB97X-D3(BJ) relaxations and vibrations, and single points in four functionals, in PySCF, 2 runs (1 to 2 atoms): 4 to 8 s each on 4 vCPUs (AMD EPYC).", "search for a reaction's path, with the learned potential OrbMol-v2 (20 atoms): 594 s on 16 vCPUs (AMD EPYC).", "ωB97X-D3(BJ) single points along a path, in PySCF (20 atoms): 13,615 s on 32 vCPUs (Intel Xeon).", "ωB97X-D3(BJ) relaxation of a complex, its vibrations, and single points in four functionals, in PySCF (20 atoms): 13,816 s on 32 vCPUs (AMD EPYC)."]}